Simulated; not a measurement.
{"material": "Fm-3m TbAs(100) on Fd-3m MgAl₂O₄(100)", "family": "metals on semiconductors and insulators", "design": {"substrate": "MgAl2O4", "film": "TbAs", "fit": 1}, "method": "One abrupt interface between two stoichiometric slabs in vacuum, at 0 K, with the film strained to the substrate. Indices are on the axes of each space group's standard setting. Each crystal was relaxed beforehand in r²SCAN+rVV10 in VASP. The learned potential PET-MAD ranked its faces and endings, and with D3 chose the arrangement, and but for magnetic metals and some other magnets set the film's thinning and inner displacements and each slab's far face, which DFT holds as they are. r²SCAN+rVV10 in our DFT code (PAW, 480 eV, dipole correction) relaxed up to 6 Å on each side of the interface, and the same atoms of each slab alone, for up to three pairs of endings. The values are those of the pair with the highest work of separation less the cost of its two cuts, which is the potential's less what the bare slabs gain in DFT. That pair's bare substrate is then looked up in a table, made once beforehand, of the slabs that this library's calculations relaxed for the same cut of that face. The lowest in the same cell and on the same k-mesh is taken, unless one on another mesh, or in a smaller cell that tiles this one, is clearly lower. Any with more paired anions is passed over. The table's slab is run as it stands, in this cell and on this k-mesh, and here it's 0.81 J/m² lower than the search's own. So the work of separation, the substrate's bare levels and the dipole are that slab's. The bare film is the search's own, and may not be its lowest. The field that carries the joined cell's band edges to the interface is still fitted with the search's own slab. Band edges are those of the unstrained bulk crystals in HSE06, plus any spin–orbit shift, lined up by the atoms' potentials in each slab's middle, and followed to the interface along any field there.", "check_against_measurements": {"summary": "The barriers were compared with published measurements on 249 pairs, whatever face was measured and with a pair's two barriers related by its measured gap, and were 0.45 eV off for electrons and 0.53 for holes (root mean square), with the largest misses on wide gaps. Their differences between two substrates under one metal beat predicting none, though for electrons only narrowly without the gaps of over 5 eV, but those between two metals on one substrate didn't: they were 0.44 eV off against 0.38, though 70% of those measured at 0.2 eV or more had the right sign. The works were compared with those of 62 pairs, mostly from liquid drops on ceramics or glass and then raised by 28% (the median by which the solid metals' calculated surface energies exceed their liquids' measured surface tensions), and were 0.76 J/m² too high on average, most of all on nitrides, SiC and diamond, and their differences were worse than predicting none (1.04 against 0.54 J/m²). The dipole is unchecked. Where two metals' barriers were calculated to differ by 0.65 eV or more, the measured difference was typically a third of that, so a ranking of metals is the calculation's, and may not hold in real contacts. The 25 electron barriers that were calculated at 0.6 eV or less, with 1.5 eV or more for holes, were 0.5 eV too low on average. About a fifth of the library was added after this comparison: most of its magnets, ordered alloys and semimetals, every crystal of over 24 atoms, and those with Pr, Nd or a noble gas. Eleven electron barriers with those metals, seven of them Cr's, were then 0.77 eV off, or 0.43 without Cr on BN, which was 2.2 eV too low. Three more were stopped unfinished.", "properties": {"electron barrier": {"bar": "missed, with an error in a change of substrate of 0.63 eV, against a bar of 0.40 and 1.31 for predicting no change", "least_change_taken_as_resolved": "0.65 eV"}, "hole barrier": {"bar": "missed, with an error in a change of substrate of 0.80 eV, against a bar of 0.40 and 1.71 for predicting no change", "least_change_taken_as_resolved": "0.8 eV"}}, "failed": {"a barrier's change between two metals on one substrate": "an error of 0.44 eV, against a bar of 0.40 and 0.38 for predicting no change", "work of separation": "an error in a change of 1.04 J/m², against a bar of 0.45 and 0.54 for predicting no change"}}, "known_limit": "Against measurements of liquid metals on crystals with a gap, this method's works of separation did worse than predicting no change. They are those of ideal, clean faces, and can be many times the measured ones, above all on diamond, SiC and nitrides. Where our DFT code holds a lanthanide's 4f shell in the core, it uses pslibrary's PAW files with an added f projector. That projector was set by agreement with VASP, so a repeat in VASP isn't wholly independent. Our DFT code often warns that a k-mesh, which is shifted off Γ, lacks the crystal's symmetry. For 107 bulk crystals with that warning, the HSE06 gaps were within 0.1 eV of VASP's. Its effect on the slabs is untested.", "warnings": ["The 4f electrons of Tb are held in the core, as for a trivalent atom, by pslibrary's PAW files with an added f projector that was set by agreement with VASP.", "Nothing tests how far the two crystals would react in time, or whether this interface could be grown. Other faces, endings or oxygen contents can give very different values."], "caution": "Some of these results are doubtful; see the notes after them.", "substrate": {"formula": "MgAl2O4", "space_group": "Fd-3m", "lattice_lengths_A": [8.062, 8.062, 8.062], "face": "(100)", "cells_in_the_ending": 1, "outer_planes_before_relaxing": "AlO₂, Mg at 1.1 Å, Al₂O₄ at 2.1 Å (the cut goes through a plane of Al₂O₄, and leaves it partly filled, with AlO₂)", "on_the_relaxed_bare_face": "each element's outermost atom lies at a depth of 0.0 Å for O, 1.0 Å for Al and 1.2 Å for Mg", "hse06_gap_eV": 7.27, "r2scan_rvv10_gap_without_spin_orbit_coupling_eV": 6.22, "spin_orbit_coupling_included": false, "bare_ionisation_energy_eV": 8.99, "bare_electron_affinity_eV": 1.72}, "film": {"formula": "TbAs", "space_group": "Fm-3m", "lattice_lengths_A": [5.824, 5.824, 5.824], "face": "(100)", "cells_in_the_ending": 1, "outer_planes_before_relaxing": "TbAs, TbAs at 2.9 Å", "on_the_relaxed_bare_face": "each element's outermost atom lies at a depth of 0.0 Å for As and 0.2 Å for Tb", "note": "The lattice lengths are the unstrained crystal's, and the bare levels the strained film's.", "bare_work_function_eV": 3.97}, "fit": "2 cells of TbAs(100) on 1 of MgAl₂O₄(100), with [010] along [011], in 32.5 Å² and 79 atoms; the film is strained by −2.1% and −2.1% in the plane and +0.7% along its normal", "values": {"electron_barrier_eV": null, "hole_barrier_eV": null, "work_of_separation_J_per_m2": null, "shortest_distance_across_A": null, "interface_dipole_eV": null}, "standard_errors": {}, "definitions": {"electron_barrier_eV": "The substrate's conduction edge less the Fermi level.", "hole_barrier_eV": "The Fermi level less the substrate's valence edge.", "work_of_separation_J_per_m2": "The energy to part the interface into two relaxed slabs, with the film still strained.", "shortest_distance_across_A": "The shortest distance between an atom of the substrate and one of the film.", "interface_dipole_eV": "How far joining raises the film's levels against the substrate's, from where a common vacuum level puts them."}, "search": ["MgAl₂O₄ ends, before relaxing and in one cell of its face, in AlO₂, Mg at 1.1 Å, Al₂O₄ at 2.1 Å (the cut goes through a plane of Al₂O₄, and leaves it partly filled, with AlO₂)", "TbAs ends, before relaxing and in one cell of its face, in TbAs, TbAs at 2.9 Å", "the potential has no spin, and was given Y in place of Tb"], "other_endings": [], "bonding": null, "structure": {"cell_A": [[5.7, 0.0, 0.0], [0.0, 5.7, 0.0], [0.0, 0.0, 43.2]], "symbols": "O Al O Mg O O Al Al O O Mg O O Al Al O O Mg O O Al Al O O Mg O O Al Al O O Mg O O Al Al O O Mg O O Al Al O O Mg O O Al Al O O Mg O O Al Al O O Mg O Al O Tb As Tb As Tb As Tb As Tb As Tb As Tb As Tb As", "substrate_atoms": 63, "positions_from_the_learned_potential_A": [[1.28, 3.2, 6.9], [5.66, 3.94, 7.53], [4.09, 4.57, 7.45], [2.75, 3.1, 8.07], [5.61, 1.12, 9.14], [0.09, 4.37, 9.27], [4.18, 5.61, 9.18], [1.35, 0.05, 9.51], [2.71, 4.44, 9.52], [2.79, 1.27, 9.25], [0.01, 2.7, 10.31], [1.56, 0.08, 11.31], [4.09, 0.01, 11.19], [2.87, 1.45, 11.33], [2.83, 4.28, 11.35], [4.12, 2.85, 11.43], [1.57, 2.84, 11.46], [5.64, 5.7, 12.36], [2.85, 4.12, 13.25], [2.85, 1.58, 13.25], [1.43, 2.85, 13.36], [4.28, 2.85, 13.36], [0.0, 1.58, 13.46], [5.7, 4.12, 13.46], [2.85, -0.0, 14.36], [4.43, 2.85, 15.26], [1.27, 2.85, 15.26], [-0.0, 4.28, 15.37], [-0.0, 1.43, 15.37], [1.27, -0.0, 15.48], [4.43, -0.0, 15.48], [2.85, 2.85, 16.38], [5.7, 1.27, 17.28], [5.7, 4.43, 17.28], [4.28, -0.0, 17.39], [1.43, -0.0, 17.39], [2.85, 4.43, 17.5], [2.85, 1.27, 17.5], [5.7, 2.85, 18.39], [1.58, -0.0, 19.29], [4.12, -0.0, 19.29], [2.85, 1.43, 19.4], [2.85, 4.28, 19.4], [4.12, 2.85, 19.51], [1.58, 2.85, 19.51], [5.7, 5.64, 20.4], [2.85, 4.13, 21.33], [2.86, 1.57, 21.31], [1.44, 2.84, 21.41], [4.26, 2.87, 21.4], [5.67, 1.57, 21.44], [0.01, 4.08, 21.56], [2.92, 0.01, 22.48], [4.43, 2.78, 23.42], [1.28, 2.74, 23.29], [0.01, 4.2, 23.52], [5.64, 1.34, 23.23], [1.27, 0.06, 23.57], [4.55, 5.63, 23.49], [2.79, 2.73, 24.6], [0.64, 4.11, 25.32], [1.48, 5.67, 25.37], [2.84, 1.03, 25.49], [3.25, 3.76, 36.15], [3.25, 0.91, 36.3], [3.25, 0.91, 33.34], [3.25, 3.76, 33.31], [3.24, 3.78, 30.38], [0.39, 3.76, 30.43], [3.3, 0.99, 27.57], [3.22, 3.83, 27.39], [0.4, 0.91, 36.15], [0.4, 3.76, 36.3], [0.4, 3.76, 33.34], [0.4, 0.91, 33.31], [0.42, 0.9, 30.42], [3.26, 0.93, 30.47], [0.35, 3.73, 27.48], [0.4, 0.9, 27.47]], "relaxed_positions_A": [[1.28, 3.2, 6.9], [5.66, 3.94, 7.53], [4.09, 4.57, 7.45], [2.75, 3.1, 8.07], [5.61, 1.12, 9.14], [0.09, 4.37, 9.27], [4.18, 5.61, 9.18], [1.35, 0.05, 9.51], [2.71, 4.44, 9.52], [2.79, 1.27, 9.25], [0.01, 2.7, 10.31], [1.56, 0.08, 11.31], [4.09, 0.01, 11.19], [2.87, 1.45, 11.33], [2.83, 4.28, 11.35], [4.12, 2.85, 11.43], [1.57, 2.84, 11.46], [5.64, 5.7, 12.36], [2.85, 4.12, 13.25], [2.85, 1.58, 13.25], [1.43, 2.85, 13.36], [4.28, 2.85, 13.36], [0.0, 1.58, 13.46], [5.7, 4.12, 13.46], [2.85, 0.0, 14.36], [4.43, 2.85, 15.26], [1.27, 2.85, 15.26], [0.0, 4.28, 15.37], [0.0, 1.43, 15.37], [1.27, 0.0, 15.48], [4.43, 0.0, 15.48], [2.85, 2.85, 16.38], [5.7, 1.27, 17.28], [5.7, 4.43, 17.28], [4.28, 0.0, 17.39], [1.43, 0.0, 17.39], [2.85, 4.43, 17.5], [2.85, 1.27, 17.5], [5.7, 2.85, 18.39], [1.58, 0.0, 19.29], [4.12, 0.0, 19.29], [2.85, 1.43, 19.4], [2.85, 4.28, 19.4], [4.12, 2.85, 19.51], [1.58, 2.85, 19.51], [5.7, 5.64, 20.4], [2.85, 4.13, 21.33], [2.86, 1.57, 21.31], [1.44, 2.84, 21.42], [4.26, 2.87, 21.41], [5.67, 1.57, 21.44], [0.01, 4.08, 21.56], [2.92, 0.01, 22.5], [4.42, 2.78, 23.42], [1.28, 2.73, 23.3], [0.01, 4.2, 23.53], [5.64, 1.34, 23.23], [1.26, 0.06, 23.57], [4.55, 5.62, 23.5], [2.79, 2.74, 24.63], [0.66, 4.11, 25.33], [1.45, 5.7, 25.37], [2.82, 1.03, 25.5], [3.25, 3.76, 36.22], [3.25, 0.91, 36.38], [3.25, 0.91, 33.42], [3.25, 3.76, 33.39], [3.25, 3.77, 30.45], [0.4, 3.75, 30.48], [3.3, 0.96, 27.61], [3.23, 3.81, 27.44], [0.4, 0.91, 36.22], [0.4, 3.76, 36.38], [0.4, 3.76, 33.42], [0.4, 0.91, 33.39], [0.41, 0.9, 30.48], [3.25, 0.92, 30.53], [0.36, 3.74, 27.51], [0.4, 0.9, 27.5]], "largest_force_eV_per_A": 0.076}, "notes_on_the_results": {"warnings": ["MgAl₂O₄'s bare levels, and so the dipole, are those of its partly filled plane, and may be far from a real surface's. So may the line-up, where the crystals hardly bond.", "TbAs has few states at its Fermi level, which its faces, strain or doping can therefore move, and it's calculated without spin–orbit coupling.", "Alone, the slab of MgAl₂O₄ has rearranged, moving an atom of O by 2.8 Å. Its bare levels are that slab's, and the work is measured against it.", "The method joins the film to the table's slab again only where under 0.5 J/m² of work is left, so this joined cell is the search's own, and may not be the lowest. A lower one would have a higher work, and could have another line-up and dipole.", "The comparison with measurements had each search's own bare slabs and joined cell, so it doesn't test a work that is found this way."], "why_null": "Values of electron_barrier_eV, hole_barrier_eV, work_of_separation_J_per_m2, shortest_distance_across_A, interface_dipole_eV and bonding that aren't known to be sound are left out."}, "run_times": ["structure search with the learned potential PET-MAD and D3 (79 atoms): 180 s on 16 vCPUs (AMD EPYC).", "r²SCAN+rVV10 potentials and edges of a bulk crystal in our DFT code (14 atoms): 4 s on 16 vCPUs (AMD EPYC).", "HSE06 band edges of a bulk crystal in our DFT code (14 atoms): 11 s on 16 vCPUs (Intel Xeon).", "r²SCAN+rVV10 relaxation of a slab in our DFT code, 3 runs (16 to 79 atoms): 26 to 270 s each on 16 vCPUs (AMD EPYC, Intel Xeon).", "r²SCAN+rVV10 single point of a slab in our DFT code, 3 runs (16 to 79 atoms): 67 to 236 s each on 16 vCPUs (AMD EPYC, Intel Xeon).", "r²SCAN+rVV10 single point of the table's slab in our DFT code (63 atoms): 152 s on 16 vCPUs (Intel Xeon).", "HSE06 band edges of MgAl₂O₄, at listed points and over the zone, in our DFT code (14 atoms): 17 s on 16 vCPUs (AMD EPYC)."]}